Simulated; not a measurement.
{"material": "Pm-3m TbHg(110) on I4/mmm K₂HgO₂(110)", "family": "metals on semiconductors and insulators", "design": {"substrate": "K2HgO2", "film": "TbHg", "fit": 1}, "method": "One abrupt interface between two stoichiometric slabs in vacuum, at 0 K, with the film strained to the substrate. Indices are on the axes of each space group's standard setting. Each crystal was relaxed beforehand in r²SCAN+rVV10 in VASP. The learned potential PET-MAD ranked its faces and endings, and with D3 chose the arrangement, and but for magnetic metals and some other magnets set the film's thinning and inner displacements and each slab's far face, which DFT holds as they are. r²SCAN+rVV10 in our DFT code (PAW, 480 eV, dipole correction) relaxed up to 6 Å on each side of the interface, and the same atoms of each slab alone, for up to three pairs of endings. The values are those of the pair with the highest work of separation less the cost of its two cuts, which is the potential's less what the bare slabs gain in DFT. Band edges are those of the unstrained bulk crystals in HSE06, plus any spin–orbit shift from r²SCAN in VASP, lined up by the atoms' potentials in each slab's middle, and followed to the interface along any field there.", "check_against_measurements": {"summary": "The barriers were compared with published measurements on 249 pairs, whatever face was measured and with a pair's two barriers related by its measured gap, and were 0.45 eV off for electrons and 0.53 for holes (root mean square), with the largest misses on wide gaps. Their differences between two substrates under one metal beat predicting none, though for electrons only narrowly without the gaps of over 5 eV, but those between two metals on one substrate didn't: they were 0.44 eV off against 0.38, though 70% of those measured at 0.2 eV or more had the right sign. The works were compared with those of 62 pairs, mostly from liquid drops on ceramics or glass and then raised by 28% (the median by which the solid metals' calculated surface energies exceed their liquids' measured surface tensions), and were 0.76 J/m² too high on average, most of all on nitrides, SiC and diamond, and their differences were worse than predicting none (1.04 against 0.54 J/m²). The dipole is unchecked. Where two metals' barriers were calculated to differ by 0.65 eV or more, the measured difference was typically a third of that, so a ranking of metals is the calculation's, and may not hold in real contacts. The 25 electron barriers that were calculated at 0.6 eV or less, with 1.5 eV or more for holes, were 0.5 eV too low on average. About a fifth of the library was added after this comparison: most of its magnets, ordered alloys and semimetals, every crystal of over 24 atoms, and those with Pr, Nd or a noble gas. Eleven electron barriers with those metals, seven of them Cr's, were then 0.77 eV off, or 0.43 without Cr on BN, which was 2.2 eV too low. Three more were stopped unfinished.", "properties": {"electron barrier": {"bar": "missed, with an error in a change of substrate of 0.63 eV, against a bar of 0.40 and 1.31 for predicting no change", "least_change_taken_as_resolved": "0.65 eV"}, "hole barrier": {"bar": "missed, with an error in a change of substrate of 0.80 eV, against a bar of 0.40 and 1.71 for predicting no change", "least_change_taken_as_resolved": "0.8 eV"}}, "failed": {"a barrier's change between two metals on one substrate": "an error of 0.44 eV, against a bar of 0.40 and 0.38 for predicting no change", "work of separation": "an error in a change of 1.04 J/m², against a bar of 0.45 and 0.54 for predicting no change"}}, "known_limit": "Against measurements of liquid metals on crystals with a gap, this method's works of separation did worse than predicting no change. They are those of ideal, clean faces, and can be many times the measured ones, above all on diamond, SiC and nitrides. Where our DFT code holds a lanthanide's 4f shell in the core, it uses pslibrary's PAW files with an added f projector. That projector was set by agreement with VASP, so a repeat in VASP isn't wholly independent. Our DFT code often warns that a k-mesh, which is shifted off Γ, lacks the crystal's symmetry. For 107 bulk crystals with that warning, the HSE06 gaps were within 0.1 eV of VASP's. Its effect on the slabs is untested.", "warnings": ["The 4f electrons of Tb are held in the core, as for a trivalent atom, by pslibrary's PAW files with an added f projector that was set by agreement with VASP.", "Nothing tests how far the two crystals would react in time, or whether this interface could be grown. Other faces, endings or oxygen contents can give very different values."], "caution": "Some of these results are doubtful; see the notes after them.", "substrate": {"formula": "K2HgO2", "space_group": "I4/mmm", "lattice_lengths_A": [3.856, 3.856, 13.988], "face": "(110)", "cells_in_the_ending": 1, "outer_planes_before_relaxing": "K₂HgO₂, K₂HgO₂ at 2.7 Å", "on_the_relaxed_bare_face": "each element's outermost atom lies at a depth of 0.0 Å for K, 0.0 Å for Hg and 0.1 Å for O", "hse06_gap_eV": 3.29, "r2scan_rvv10_gap_without_spin_orbit_coupling_eV": 2.36, "spin_orbit_coupling_included": true, "bare_ionisation_energy_eV": 5.08, "bare_electron_affinity_eV": 1.79}, "film": {"formula": "TbHg", "space_group": "Pm-3m", "lattice_lengths_A": [3.695, 3.695, 3.695], "face": "(110)", "cells_in_the_ending": 1, "outer_planes_before_relaxing": "TbHg, TbHg at 2.6 Å", "on_the_relaxed_bare_face": "each element's outermost atom lies at a depth of 0.0 Å for Tb and 0.2 Å for Hg", "note": "The lattice lengths are the unstrained crystal's, and the bare levels the strained film's.", "bare_work_function_eV": 3.63}, "fit": "4 cells of TbHg(110) on 2 of K₂HgO₂(110), with [001] along [1-1-1], in 76.3 Å² and 110 atoms; the film is strained by +1.8% and −3.0% in the plane and +0.2% along its normal", "values": {"electron_barrier_eV": 0.1, "hole_barrier_eV": 3.19, "work_of_separation_J_per_m2": 2.75, "shortest_distance_across_A": 2.06, "interface_dipole_eV": 1.73}, "standard_errors": {"electron_barrier_eV": 0.2, "hole_barrier_eV": 0.2, "interface_dipole_eV": 0.2}, "definitions": {"electron_barrier_eV": "The substrate's conduction edge less the Fermi level.", "hole_barrier_eV": "The Fermi level less the substrate's valence edge.", "work_of_separation_J_per_m2": "The energy to part the interface into two relaxed slabs, with the film still strained.", "shortest_distance_across_A": "The shortest distance between an atom of the substrate and one of the film.", "interface_dipole_eV": "How far joining raises the film's levels against the substrate's, from where a common vacuum level puts them.", "standard_errors": "Rough allowances for tied endings, a field in a slab, charge in r²SCAN's bands or a semimetal's gap on the k-mesh. They aren't statistical, and leave out the method's own error."}, "search": ["the learned potential PET-MAD, with D3's dispersion, relaxed 32 placings, and has a work of separation of 2.88 J/m² for this one", "K₂HgO₂ ends, before relaxing and in one cell of its face, in K₂HgO₂, K₂HgO₂ at 2.7 Å", "TbHg ends, before relaxing and in one cell of its face, in TbHg, TbHg at 2.6 Å", "the potential has no spin, and was given Y in place of Tb"], "other_endings": [], "bonding": "shortest distance across 2.06 Å (Tb–O, the film's atom first); contacts within 1.17 times their covalent radii and 0.7 Å of both atoms' shortest: Tb–O 9.2 per nm² at 2.06–2.22 Å, Hg–K 3.9 per nm² at 3.52–3.75 Å", "structure": {"cell_A": [[2.727, 6.994, 0.0], [-8.18, 6.994, 0.0], [0.0, 0.0, 44.8]], "symbols": "K K Hg O O K K Hg O O K K Hg O O K K Hg O O K K Hg O O K K Hg O O K K Hg O O K K Hg O O K K Hg O O K K Hg O O K K Hg O O K K Hg O O K K Hg O O K K Hg O O Tb Hg Tb Hg Tb Hg Tb Hg Tb Hg Tb Hg Tb Hg Tb Hg Tb Hg Tb Hg Tb Hg Tb Hg Tb Hg Tb Hg Tb Hg Tb Hg Tb Hg Tb Hg Tb Hg Tb Hg", "substrate_atoms": 70, "positions_from_the_learned_potential_A": [[0.0, 4.57, 7.3], [-5.45, 9.41, 7.3], [-2.72, 6.99, 7.33], [-0.0, 1.97, 7.34], [-5.45, 12.01, 7.34], [-5.45, 11.6, 10.05], [-0.0, 2.39, 10.06], [-5.45, 6.99, 10.02], [-5.46, 8.97, 10.01], [0.0, 5.02, 10.02], [-0.0, 4.62, 12.78], [-5.45, 9.37, 12.78], [0.0, 0.0, 12.78], [0.0, 1.99, 12.78], [-5.45, 12.0, 12.78], [-5.45, 11.61, 15.5], [0.0, 2.38, 15.5], [-5.45, 6.99, 15.5], [-5.45, 8.98, 15.5], [-0.0, 5.01, 15.5], [-0.0, 4.62, 18.23], [-5.45, 9.37, 18.23], [0.0, 0.0, 18.23], [0.0, 1.99, 18.23], [-5.45, 12.0, 18.23], [-5.45, 11.58, 20.79], [-0.02, 2.43, 20.79], [-5.49, 6.99, 21.18], [-5.49, 8.99, 21.22], [0.04, 5.01, 21.11], [-0.1, 4.94, 23.82], [-5.48, 9.16, 23.91], [-8.14, 6.96, 23.19], [-7.44, 8.33, 25.63], [-6.21, 11.61, 25.57], [-2.72, 11.57, 7.3], [-2.73, 2.41, 7.3], [-8.18, 6.99, 7.33], [-2.73, 8.96, 7.34], [-2.72, 5.02, 7.34], [-2.73, 4.6, 10.05], [-2.73, 9.39, 10.06], [0.0, 6.99, 10.02], [-0.01, 8.97, 10.01], [-5.45, 5.02, 10.02], [-2.73, 11.61, 12.78], [-2.73, 2.38, 12.78], [-2.73, 6.99, 12.78], [-2.73, 8.98, 12.78], [-2.73, 5.01, 12.78], [-2.73, 4.62, 15.5], [-2.73, 9.37, 15.5], [-0.0, 6.99, 15.5], [0.0, 8.98, 15.5], [-5.45, 5.01, 15.5], [-2.73, 11.61, 18.23], [-2.73, 2.38, 18.23], [-2.73, 6.99, 18.23], [-2.73, 8.98, 18.23], [-2.73, 5.01, 18.23], [-2.72, 4.67, 21.0], [-2.71, 9.31, 20.85], [0.04, 7.01, 21.07], [0.01, 9.0, 21.09], [-5.48, 4.99, 21.13], [-5.41, 4.68, 23.76], [0.0, 9.07, 23.79], [-2.84, 7.11, 23.91], [-1.86, 10.02, 25.65], [-2.65, 4.64, 24.22], [-3.58, 4.83, 37.5], [-1.87, 2.22, 37.47], [-1.19, 3.95, 34.85], [-1.52, 10.08, 34.91], [-3.57, 4.83, 32.25], [-1.87, 2.21, 32.25], [-1.2, 3.97, 29.53], [-1.53, 10.07, 29.62], [-3.15, 4.55, 26.19], [-1.84, 1.95, 27.33], [-2.22, 8.33, 37.5], [-0.51, 5.71, 37.47], [0.17, 7.45, 34.85], [-2.88, 6.58, 34.91], [-2.21, 8.32, 32.25], [-0.5, 5.7, 32.25], [0.19, 7.44, 29.75], [-2.89, 6.58, 29.64], [-2.26, 8.42, 26.87], [-0.45, 5.96, 27.22], [2.56, 6.58, 37.5], [-3.92, 10.96, 37.47], [-5.96, 5.7, 34.85], [-6.29, 11.83, 34.91], [-5.62, 13.57, 32.25], [-3.91, 10.95, 32.25], [-5.95, 5.76, 29.7], [1.85, 4.84, 29.59], [-5.49, 13.48, 26.48], [-3.72, 11.12, 27.36], [1.19, 3.08, 37.5], [-5.28, 7.46, 37.47], [-4.6, 9.2, 34.85], [-7.65, 8.33, 34.91], [-6.98, 10.07, 32.25], [-5.28, 7.45, 32.25], [-4.61, 9.18, 29.59], [-7.66, 8.32, 29.54], [-6.95, 10.03, 26.81], [-4.99, 7.01, 27.04]], "relaxed_positions_A": [[0.0, 4.57, 7.3], [-5.45, 9.41, 7.3], [-2.72, 6.99, 7.33], [-0.0, 1.97, 7.34], [-5.45, 12.01, 7.34], [-5.45, 11.6, 10.05], [-0.0, 2.39, 10.06], [-5.45, 6.99, 10.02], [-5.46, 8.97, 10.01], [0.0, 5.02, 10.02], [0.0, 4.62, 12.78], [-5.45, 9.37, 12.78], [0.0, 0.0, 12.78], [0.0, 1.99, 12.78], [-5.45, 12.0, 12.78], [-5.45, 11.61, 15.5], [0.0, 2.38, 15.5], [-5.45, 6.99, 15.5], [-5.45, 8.98, 15.5], [0.0, 5.01, 15.5], [0.0, 4.62, 18.23], [-5.45, 9.37, 18.23], [0.0, 0.0, 18.23], [0.0, 1.99, 18.23], [-5.45, 12.0, 18.23], [-5.47, 11.61, 20.84], [-0.02, 2.41, 20.83], [-5.47, 7.0, 21.1], [-5.48, 9.0, 21.14], [0.03, 5.0, 21.05], [-0.15, 4.95, 23.82], [-5.42, 9.12, 23.88], [-8.17, 7.01, 23.25], [-7.5, 8.35, 25.47], [-6.12, 11.64, 25.42], [-2.72, 11.57, 7.3], [-2.73, 2.41, 7.3], [-8.18, 6.99, 7.33], [-2.73, 8.96, 7.34], [-2.72, 5.02, 7.34], [-2.73, 4.6, 10.05], [-2.73, 9.39, 10.06], [0.0, 6.99, 10.02], [-0.01, 8.97, 10.01], [-5.45, 5.02, 10.02], [-2.73, 11.61, 12.78], [-2.73, 2.38, 12.78], [-2.73, 6.99, 12.78], [-2.73, 8.98, 12.78], [-2.73, 5.01, 12.78], [-2.73, 4.62, 15.5], [-2.73, 9.37, 15.5], [0.0, 6.99, 15.5], [0.0, 8.98, 15.5], [-5.45, 5.01, 15.5], [-2.73, 11.61, 18.23], [-2.73, 2.38, 18.23], [-2.73, 6.99, 18.23], [-2.73, 8.98, 18.23], [-2.73, 5.01, 18.23], [-2.73, 4.68, 21.1], [-2.7, 9.32, 20.88], [0.01, 7.0, 21.02], [0.03, 8.99, 21.02], [-5.5, 5.01, 21.05], [-5.52, 4.7, 23.71], [-0.04, 9.11, 23.75], [-2.83, 7.09, 23.78], [-1.9, 10.03, 25.53], [-2.75, 4.68, 24.1], [-3.52, 4.77, 37.47], [-1.81, 2.16, 37.44], [-1.13, 3.89, 34.81], [-1.45, 10.02, 34.88], [-3.51, 4.77, 32.22], [-1.8, 2.14, 32.22], [-1.13, 3.95, 29.5], [-1.48, 10.06, 29.5], [-3.27, 4.61, 26.11], [-1.82, 2.08, 27.29], [-2.15, 8.27, 37.47], [-0.45, 5.65, 37.44], [0.24, 7.39, 34.81], [-2.82, 6.52, 34.88], [-2.14, 8.26, 32.22], [-0.44, 5.64, 32.22], [0.26, 7.42, 29.64], [-2.83, 6.56, 29.48], [-2.21, 8.4, 26.77], [-0.48, 5.83, 27.21], [2.62, 6.52, 37.47], [-3.85, 10.9, 37.44], [-5.9, 5.64, 34.81], [-6.23, 11.77, 34.88], [-5.55, 13.51, 32.22], [-3.85, 10.89, 32.22], [-5.86, 5.73, 29.61], [1.91, 4.82, 29.49], [-5.53, 13.51, 26.45], [-3.78, 11.05, 27.34], [1.26, 3.02, 37.47], [-5.22, 7.4, 37.44], [-4.53, 9.14, 34.81], [-7.59, 8.27, 34.88], [-6.92, 10.01, 32.22], [-5.21, 7.39, 32.22], [-4.59, 9.13, 29.53], [-7.63, 8.26, 29.37], [-6.91, 10.04, 26.69], [-5.01, 7.1, 27.01]], "largest_force_eV_per_A": 0.041}, "notes_on_the_results": {"warnings": ["The Fermi level has reached r²SCAN's own conduction band, whose carriers hold it back, so the barriers are less sure. The edges are read just behind the relaxed atoms.", "The joined cell has rearranged, moving an atom of O in K₂HgO₂ by 2.3 Å, and another search could end elsewhere.", "The crystals have begun to react or mix, and the values include that. These atoms have lost at least half of their shortest bonds to their own crystal, and are bonded to the other: 2 Hg of K₂HgO₂ (from O to Tb) and 3 O of K₂HgO₂ (from Hg to Tb)."]}, "run_times": ["structure search with the learned potential PET-MAD and D3 (110 atoms): 284 s on 16 vCPUs (AMD EPYC).", "r²SCAN+rVV10 potentials and edges of a bulk crystal in our DFT code (5 atoms): 7 s on 16 vCPUs (AMD EPYC).", "HSE06 band edges of a bulk crystal in our DFT code (5 atoms): 10 s on 16 vCPUs (AMD EPYC).", "r²SCAN+rVV10 relaxation of a slab in our DFT code, 3 runs (40 to 110 atoms): 62 to 300 s each on 16 vCPUs (Intel Xeon).", "r²SCAN+rVV10 single point of a slab in our DFT code, 3 runs (40 to 110 atoms): 44 to 591 s each on 16 vCPUs (Intel Xeon)."]}